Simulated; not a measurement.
{"formula": "Nb2SiSe4", "space_group": "P2_1/c", "property": "Bader charges", "method": {"name": "r²SCAN+rVV10, with Bader's analysis of the density", "program": "our DFT code", "known_error": "In our tests on over 100 crystals, our DFT code's and VASP's mean charges of an element differed by 0.01 e in the median, and by about 0.3 e at most, in perchlorates, where our DFT code's match a calculation with all the electrons."}, "notes": ["A Bader charge is not an oxidation state: in a salt it's usually smaller, and in an alloy it also counts how the atoms share the space.", "Our own script averages the atoms' charges, and gives any maximum of the density on a bond between two like atoms of a non-metal or metalloid to those atoms."], "caution": "The crystal's structure or ground state is in some doubt; see the notes after the results.", "structure": {"cell": {"a": 5.992, "b": 7.701, "c": 13.725, "beta": 107.92}, "sites": [["Nb", "4e", 0.1473, 0.0366, 0.2497], ["Nb", "4e", 0.3527, 0.7115, 0.2501], ["Si", "4e", 0.2501, 0.126, 0.7504], ["Se", "4e", 0.0674, 0.2304, 0.8805], ["Se", "4e", 0.116, 0.7289, 0.8803], ["Se", "4e", 0.3839, 0.5225, 0.6193], ["Se", "4e", 0.4325, 0.0222, 0.6199]], "relaxed_in": "r²SCAN+rVV10", "starting_structure": "a guess, made by putting other elements into another crystal's structure, and relaxing or resizing it with learned potentials"}, "values": {"mean_charges_e": {"Nb": 1.31, "Si": 0.41, "Se": -0.76}, "mean_basin_volumes_Å3": {"Nb": 13.5, "Si": 13.2, "Se": 27.6}}, "ground_state": {"method": "r²SCAN+rVV10", "program": "our DFT code", "energy_above_hull_meV_per_atom": 0, "magnetic_order": "none"}, "notes_on_the_results": {"notes": ["The remaining notes are on the crystal's structure and ground state.", "In r²SCAN+rVV10, a gap as narrow as this crystal's is often half the real one, or less."]}, "run_times": {"this_property": ["Our DFT code, r²SCAN+rVV10 single point with Bader charges (28 atoms, 72 k-points): 39 s on 16 vCPUs (AMD EPYC)."]}}